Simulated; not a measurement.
{"material": "P2₁3 CoSi(110) on P4₂/nmc HfO₂(100)", "family": "metals on semiconductors and insulators", "design": {"substrate": "HfO2 P4_2/nmc", "film": "CoSi", "fit": 1}, "method": "One abrupt interface between two stoichiometric slabs in vacuum, at 0 K, with the film strained to the substrate. Indices are on the axes of each space group's standard setting. Each crystal was relaxed beforehand in r²SCAN+rVV10 in VASP. The learned potential PET-MAD ranked its faces and endings, and with D3 chose the arrangement, and but for magnetic metals and some other magnets set the film's thinning and inner displacements and each slab's far face, which DFT holds as they are. r²SCAN+rVV10 in our DFT code (PAW, 480 eV, dipole correction) relaxed up to 6 Å on each side of the interface, and the same atoms of each slab alone, for up to three pairs of endings. The values are those of the pair with the highest work of separation less the cost of its two cuts, which is the potential's less what the bare slabs gain in DFT. Band edges are those of the unstrained bulk crystals in HSE06, plus any spin–orbit shift from r²SCAN in VASP, lined up by the atoms' potentials in each slab's middle, and followed to the interface along any field there.", "check_against_measurements": {"summary": "The barriers were compared with published measurements on 249 pairs, whatever face was measured and with a pair's two barriers related by its measured gap, and were 0.45 eV off for electrons and 0.53 for holes (root mean square), with the largest misses on wide gaps. Their differences between two substrates under one metal beat predicting none, though for electrons only narrowly without the gaps of over 5 eV, but those between two metals on one substrate didn't: they were 0.44 eV off against 0.38, though 70% of those measured at 0.2 eV or more had the right sign. The works were compared with those of 62 pairs, mostly from liquid drops on ceramics or glass and then raised by 28% (the median by which the solid metals' calculated surface energies exceed their liquids' measured surface tensions), and were 0.76 J/m² too high on average, most of all on nitrides, SiC and diamond, and their differences were worse than predicting none (1.04 against 0.54 J/m²). The dipole is unchecked. Where two metals' barriers were calculated to differ by 0.65 eV or more, the measured difference was typically a third of that, so a ranking of metals is the calculation's, and may not hold in real contacts. The 25 electron barriers that were calculated at 0.6 eV or less, with 1.5 eV or more for holes, were 0.5 eV too low on average. About a fifth of the library was added after this comparison: most of its magnets, ordered alloys and semimetals, every crystal of over 24 atoms, and those with Pr, Nd or a noble gas. Eleven electron barriers with those metals, seven of them Cr's, were then 0.77 eV off, or 0.43 without Cr on BN, which was 2.2 eV too low. Three more were stopped unfinished.", "properties": {"electron barrier": {"bar": "missed, with an error in a change of substrate of 0.63 eV, against a bar of 0.40 and 1.31 for predicting no change", "least_change_taken_as_resolved": "0.65 eV"}, "hole barrier": {"bar": "missed, with an error in a change of substrate of 0.80 eV, against a bar of 0.40 and 1.71 for predicting no change", "least_change_taken_as_resolved": "0.8 eV"}}, "failed": {"a barrier's change between two metals on one substrate": "an error of 0.44 eV, against a bar of 0.40 and 0.38 for predicting no change", "work of separation": "an error in a change of 1.04 J/m², against a bar of 0.45 and 0.54 for predicting no change"}}, "known_limit": "Against measurements of liquid metals on crystals with a gap, this method's works of separation did worse than predicting no change. They are those of ideal, clean faces, and can be many times the measured ones, above all on diamond, SiC and nitrides.", "warnings": ["Nothing tests how far the two crystals would react in time, or whether this interface could be grown. Other faces, endings or oxygen contents can give very different values."], "caution": "Some of these results are doubtful; see the notes after them.", "substrate": {"formula": "HfO2", "space_group": "P4_2/nmc", "lattice_lengths_A": [3.564, 3.564, 5.152], "face": "(100)", "cells_in_the_ending": 1, "outer_planes_before_relaxing": "HfO₂, HfO₂ at 1.8 Å", "on_the_relaxed_bare_face": "each element's outermost atom lies at a depth of 0.0 Å for O and 0.3 Å for Hf", "hse06_gap_eV": 6.3, "r2scan_rvv10_gap_without_spin_orbit_coupling_eV": 5.16, "spin_orbit_coupling_included": true, "bare_ionisation_energy_eV": 7.18, "bare_electron_affinity_eV": 0.88}, "film": {"formula": "CoSi", "space_group": "P2_13", "lattice_lengths_A": [4.376, 4.376, 4.376], "face": "(110)", "cells_in_the_ending": 1, "outer_planes_before_relaxing": "Si, CoSi at 0.6 Å, Co₂ at 1.4 Å, CoSi at 2.1 Å", "on_the_relaxed_bare_face": "each element's outermost atom lies at a depth of 0.0 Å for Si and 0.6 Å for Co", "note": "The lattice lengths are the unstrained crystal's, and the bare levels the strained film's.", "bare_work_function_eV": 5.13}, "fit": "2 cells of CoSi(110) on 3 of HfO₂(100), with [1-10] along [011], in 55.1 Å² and 163 atoms; the film is strained by +2.0% and −0.2% in the plane and −0.4% along its normal", "values": {"electron_barrier_eV": 1.99, "hole_barrier_eV": 4.32, "work_of_separation_J_per_m2": 1.41, "shortest_distance_across_A": 1.64, "interface_dipole_eV": 2.27}, "standard_errors": {}, "definitions": {"electron_barrier_eV": "The substrate's conduction edge less the Fermi level.", "hole_barrier_eV": "The Fermi level less the substrate's valence edge.", "work_of_separation_J_per_m2": "The energy to part the interface into two relaxed slabs, with the film still strained.", "shortest_distance_across_A": "The shortest distance between an atom of the substrate and one of the film.", "interface_dipole_eV": "How far joining raises the film's levels against the substrate's, from where a common vacuum level puts them."}, "search": ["the learned potential PET-MAD, with D3's dispersion, relaxed 32 placings, and has a work of separation of 1.53 J/m² for this one", "HfO₂ ends, before relaxing and in one cell of its face, in HfO₂, HfO₂ at 1.8 Å", "CoSi ends, before relaxing and in one cell of its face, in Si, CoSi at 0.6 Å, Co₂ at 1.4 Å, CoSi at 2.1 Å", "CoSi is chiral, and the search may have laid it in either hand"], "other_endings": [], "bonding": "shortest distance across 1.64 Å (Si–O, the film's atom first); contacts within 1.17 times their covalent radii and 0.7 Å of both atoms' shortest: Si–O 3.6 per nm² at 1.64–1.78 Å, Co–O 1.8 per nm² at 2.25 Å, Co–Hf 1.8 per nm² at 2.64 Å, Si–Hf 1.8 per nm² at 2.86 Å", "structure": {"cell_A": [[3.564, 5.152, 0.0], [-7.128, 5.152, 0.0], [0.0, 0.0, 46.08]], "symbols": "Hf O O Hf O O Hf O O Hf O O Hf O O Hf O O Hf O O Hf O O Hf O O Hf O O Hf O O Hf O O Hf O O Hf O O Hf O O Hf O O Hf O O Hf O O Hf O O Hf O O Hf O O Hf O O Hf O O Hf O O Hf O O Hf O O Hf O O Hf O O Hf O O Hf O O Hf O O Hf O O Hf O O Si Co Si Co Co Co Si Si Si Co Si Co Co Co Si Si Si Co Si Co Co Co Si Si Si Co Si Co Co Co Si Si Si Co Si Co Co Co Si Si Si Co Si Co Co Co Si Si Si Co Si Co Co Co Si Si Si Co Si Co Co Co Si Si", "substrate_atoms": 99, "positions_from_the_learned_potential_A": [[-3.56, 7.2, 7.48], [-1.78, 6.06, 7.14], [-1.78, 8.49, 7.2], [-1.78, 4.68, 8.74], [-3.56, 5.85, 8.99], [-3.57, 8.47, 9.04], [-3.56, 7.67, 10.97], [-1.78, 6.72, 10.96], [-5.35, 4.14, 10.8], [-1.78, 5.15, 12.64], [-3.56, 6.19, 12.64], [-3.56, 8.77, 12.64], [-3.56, 7.73, 14.42], [-1.78, 6.69, 14.42], [-5.35, 4.11, 14.42], [-1.78, 5.15, 16.21], [-3.56, 6.19, 16.21], [-3.56, 8.77, 16.21], [-3.56, 7.73, 17.99], [-1.78, 6.69, 17.99], [-5.35, 4.11, 17.99], [-1.78, 5.15, 19.77], [-3.56, 6.19, 19.77], [-3.56, 8.77, 19.77], [-3.64, 7.67, 21.48], [-1.8, 6.65, 21.64], [-5.15, 4.12, 21.59], [-1.8, 5.17, 23.24], [-3.71, 6.22, 23.32], [-3.47, 8.79, 23.2], [-3.52, 7.58, 24.91], [-1.81, 6.26, 25.01], [-1.84, 8.77, 25.09], [-0.0, 2.05, 7.48], [-5.35, 6.06, 7.14], [1.78, 3.34, 7.2], [-5.35, 4.68, 8.74], [0.0, 0.69, 8.99], [-0.0, 3.31, 9.04], [0.0, 2.52, 10.97], [-5.35, 6.72, 10.96], [1.78, 4.14, 10.8], [-5.35, 5.15, 12.64], [0.0, 1.04, 12.64], [0.0, 3.61, 12.64], [0.0, 2.58, 14.42], [-5.35, 6.69, 14.42], [1.78, 4.11, 14.42], [-5.35, 5.15, 16.21], [0.0, 1.04, 16.21], [0.0, 3.61, 16.21], [0.0, 2.58, 17.99], [-5.35, 6.69, 17.99], [1.78, 4.11, 17.99], [-5.35, 5.15, 19.77], [0.0, 1.04, 19.77], [0.0, 3.61, 19.77], [0.0, 2.62, 21.55], [-5.39, 6.73, 21.4], [1.65, 4.12, 21.65], [-5.3, 4.86, 23.49], [0.2, 1.03, 23.45], [-0.41, 3.59, 23.53], [0.17, 2.41, 25.09], [-5.28, 6.26, 25.42], [1.85, 3.67, 24.86], [-0.0, 7.2, 7.48], [1.78, 6.06, 7.14], [-1.78, 3.34, 7.2], [1.78, 4.68, 8.74], [0.0, 5.85, 8.99], [-3.57, 3.31, 9.04], [0.0, 7.67, 10.97], [-1.78, 1.57, 10.96], [-1.78, 4.14, 10.8], [1.78, 5.15, 12.64], [-0.0, 6.19, 12.64], [-3.56, 3.61, 12.64], [-3.56, 2.58, 14.42], [-1.78, 1.54, 14.42], [-1.78, 4.11, 14.42], [1.78, 5.15, 16.21], [-0.0, 6.19, 16.21], [-3.56, 3.61, 16.21], [-3.56, 2.58, 17.99], [-1.78, 1.54, 17.99], [-1.78, 4.11, 17.99], [1.78, 5.15, 19.77], [-0.0, 6.19, 19.77], [-3.56, 3.61, 19.77], [-3.52, 2.57, 21.53], [-1.72, 1.51, 21.62], [-1.83, 4.07, 21.49], [1.91, 5.19, 23.44], [0.04, 6.15, 23.29], [-3.4, 3.6, 23.46], [-0.12, 7.45, 25.04], [-1.76, 1.53, 25.0], [-2.8, 3.88, 26.16], [2.47, 5.89, 38.94], [-3.2, 9.33, 38.38], [1.82, 3.35, 38.38], [-0.21, 4.21, 37.73], [0.6, 1.58, 37.57], [2.03, 5.27, 36.82], [-1.52, 2.47, 37.07], [-3.65, 8.55, 36.32], [0.79, 3.37, 35.95], [-4.97, 6.74, 35.36], [0.03, 0.82, 35.38], [-2.05, 1.59, 34.71], [2.41, 4.17, 34.46], [0.25, 2.69, 33.83], [0.25, 5.0, 33.84], [-5.44, 5.96, 33.28], [-0.98, 0.81, 32.88], [-3.19, 9.32, 32.32], [1.81, 3.39, 32.29], [-0.28, 4.17, 31.68], [0.63, 1.58, 31.43], [2.04, 5.26, 30.8], [-1.54, 2.41, 30.78], [-3.64, 8.56, 30.2], [0.81, 3.4, 29.84], [-4.98, 6.75, 29.3], [-0.01, 0.76, 29.09], [-2.06, 1.59, 28.63], [2.39, 4.09, 28.4], [0.24, 2.67, 27.75], [0.28, 4.99, 27.72], [-5.42, 6.04, 27.15], [-1.1, 8.46, 38.94], [0.36, 6.75, 38.38], [-1.74, 5.92, 38.38], [-3.78, 6.79, 37.73], [-2.97, 4.16, 37.57], [-1.53, 7.85, 36.82], [-5.08, 5.04, 37.07], [-0.09, 5.97, 36.32], [-2.77, 5.94, 35.95], [-1.41, 4.16, 35.36], [-3.53, 3.4, 35.38], [-5.61, 4.17, 34.71], [-1.15, 6.74, 34.46], [-3.32, 5.26, 33.83], [-3.32, 7.58, 33.84], [-1.88, 3.39, 33.28], [-4.54, 3.39, 32.88], [0.37, 6.74, 32.32], [-1.76, 5.97, 32.29], [-3.84, 6.74, 31.66], [-2.94, 4.16, 31.43], [-1.54, 7.85, 30.78], [-5.11, 5.0, 30.76], [-0.08, 5.97, 30.21], [-2.77, 5.96, 29.82], [-1.41, 4.15, 29.32], [-3.59, 3.36, 29.14], [-5.62, 4.22, 28.58], [-1.15, 6.67, 28.4], [-3.37, 5.29, 27.77], [-3.26, 7.57, 27.78], [-1.76, 3.34, 27.29]], "relaxed_positions_A": [[-3.56, 7.2, 7.48], [-1.78, 6.06, 7.14], [-1.78, 8.49, 7.2], [-1.78, 4.68, 8.74], [-3.56, 5.85, 8.99], [-3.57, 8.47, 9.04], [-3.56, 7.67, 10.97], [-1.78, 6.72, 10.96], [-5.35, 4.14, 10.8], [-1.78, 5.15, 12.64], [-3.56, 6.19, 12.64], [-3.56, 8.77, 12.64], [-3.56, 7.73, 14.42], [-1.78, 6.69, 14.42], [-5.35, 4.11, 14.42], [-1.78, 5.15, 16.21], [-3.56, 6.19, 16.21], [-3.56, 8.77, 16.21], [-3.56, 7.73, 17.99], [-1.78, 6.69, 17.99], [-5.35, 4.11, 17.99], [-1.78, 5.15, 19.77], [-3.56, 6.19, 19.77], [-3.56, 8.77, 19.77], [-3.64, 7.68, 21.5], [-1.8, 6.67, 21.63], [-5.15, 4.15, 21.59], [-1.8, 5.17, 23.25], [-3.72, 6.23, 23.28], [-3.46, 8.8, 23.21], [-3.51, 7.57, 24.92], [-1.83, 6.26, 24.99], [-1.83, 8.75, 25.09], [-0.0, 2.05, 7.48], [-5.35, 6.06, 7.14], [1.78, 3.34, 7.2], [-5.35, 4.68, 8.74], [0.0, 0.69, 8.99], [-0.0, 3.31, 9.04], [0.0, 2.52, 10.97], [-5.35, 6.72, 10.96], [1.78, 4.14, 10.8], [-5.35, 5.15, 12.64], [0.0, 1.04, 12.64], [0.0, 3.61, 12.64], [0.0, 2.58, 14.42], [-5.35, 6.69, 14.42], [1.78, 4.11, 14.42], [-5.35, 5.15, 16.21], [0.0, 1.04, 16.21], [0.0, 3.61, 16.21], [0.0, 2.58, 17.99], [-5.35, 6.69, 17.99], [1.78, 4.11, 17.99], [-5.35, 5.15, 19.77], [0.0, 1.04, 19.77], [0.0, 3.61, 19.77], [0.0, 2.63, 21.59], [-5.39, 6.77, 21.35], [1.66, 4.15, 21.65], [-5.29, 4.86, 23.53], [0.21, 1.04, 23.39], [-0.43, 3.6, 23.52], [0.19, 2.41, 25.09], [-5.28, 6.24, 25.38], [1.84, 3.67, 24.83], [-0.0, 7.2, 7.48], [1.78, 6.06, 7.14], [-1.78, 3.34, 7.2], [1.78, 4.68, 8.74], [0.0, 5.85, 8.99], [-3.57, 3.31, 9.04], [0.0, 7.67, 10.97], [-1.78, 1.57, 10.96], [-1.78, 4.14, 10.8], [1.78, 5.15, 12.64], [0.0, 6.19, 12.64], [-3.56, 3.61, 12.64], [-3.56, 2.58, 14.42], [-1.78, 1.54, 14.42], [-1.78, 4.11, 14.42], [1.78, 5.15, 16.21], [0.0, 6.19, 16.21], [-3.56, 3.61, 16.21], [-3.56, 2.58, 17.99], [-1.78, 1.54, 17.99], [-1.78, 4.11, 17.99], [1.78, 5.15, 19.77], [0.0, 6.19, 19.77], [-3.56, 3.61, 19.77], [-3.52, 2.59, 21.56], [-1.73, 1.54, 21.59], [-1.83, 4.09, 21.48], [1.92, 5.2, 23.45], [0.04, 6.16, 23.28], [-3.4, 3.6, 23.46], [-0.12, 7.44, 25.08], [-1.74, 1.53, 24.98], [-2.8, 3.89, 26.13], [2.45, 5.9, 38.96], [-3.22, 9.34, 38.39], [1.81, 3.36, 38.39], [-0.23, 4.23, 37.74], [0.58, 1.6, 37.58], [2.02, 5.29, 36.83], [-1.53, 2.49, 37.08], [-3.67, 8.57, 36.33], [0.78, 3.38, 35.96], [-4.99, 6.75, 35.37], [0.01, 0.84, 35.39], [-2.07, 1.61, 34.72], [2.39, 4.18, 34.48], [0.23, 2.7, 33.84], [0.23, 5.02, 33.86], [-5.46, 5.98, 33.29], [-0.99, 0.83, 32.9], [-3.19, 9.34, 32.31], [1.79, 3.4, 32.3], [-0.3, 4.19, 31.68], [0.62, 1.6, 31.42], [2.02, 5.28, 30.78], [-1.55, 2.43, 30.77], [-3.65, 8.58, 30.2], [0.81, 3.41, 29.85], [-4.98, 6.77, 29.28], [-0.02, 0.78, 29.1], [-2.07, 1.61, 28.6], [2.39, 4.1, 28.39], [0.25, 2.68, 27.72], [0.3, 5.01, 27.73], [-5.43, 6.07, 27.15], [-1.11, 8.48, 38.96], [0.35, 6.77, 38.39], [-1.76, 5.94, 38.39], [-3.79, 6.8, 37.74], [-2.98, 4.18, 37.58], [-1.55, 7.86, 36.83], [-5.1, 5.06, 37.08], [-0.1, 5.99, 36.33], [-2.79, 5.96, 35.96], [-1.42, 4.18, 35.37], [-3.55, 3.42, 35.39], [-5.63, 4.19, 34.72], [-1.17, 6.76, 34.48], [-3.33, 5.28, 33.84], [-3.33, 7.6, 33.86], [-1.89, 3.41, 33.29], [-4.55, 3.41, 32.9], [0.37, 6.77, 32.32], [-1.78, 5.97, 32.3], [-3.86, 6.76, 31.67], [-2.95, 4.18, 31.41], [-1.55, 7.86, 30.77], [-5.12, 5.02, 30.76], [-0.09, 5.99, 30.21], [-2.77, 5.98, 29.82], [-1.42, 4.18, 29.28], [-3.6, 3.39, 29.14], [-5.64, 4.24, 28.56], [-1.14, 6.67, 28.38], [-3.37, 5.32, 27.76], [-3.25, 7.61, 27.77], [-1.75, 3.35, 27.27]], "largest_force_eV_per_A": 0.066}, "notes_on_the_results": {"warnings": ["The joined cell has rearranged, moving an atom of O in HfO₂ by 1.4 Å, and another search could end elsewhere.", "The crystals have begun to react or mix, and the values include that. These atoms have lost at least half of their shortest bonds to their own crystal, and are bonded to the other: 1 O of HfO₂ (from Hf to Si)."]}, "run_times": ["structure search with the learned potential PET-MAD and D3 (163 atoms): 328 s on 16 vCPUs (Intel Xeon).", "r²SCAN+rVV10 potentials and edges of a bulk crystal in our DFT code (6 atoms): 4 s on 16 vCPUs (AMD EPYC).", "HSE06 band edges of a bulk crystal in our DFT code (6 atoms): 7 s on 16 vCPUs (AMD EPYC).", "r²SCAN+rVV10 relaxation of a slab in our DFT code, 3 runs (64 to 163 atoms): 102 to 1,136 s each on 16 vCPUs (AMD EPYC, Intel Xeon).", "r²SCAN+rVV10 single point of a slab in our DFT code, 3 runs (64 to 163 atoms): 59 to 1,176 s each on 16 vCPUs (AMD EPYC, Intel Xeon)."]}